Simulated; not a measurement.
{"reaction": "Ni(CH2CHCH2)Cp + SiHCl3 → Ni(SiCl3)Cp + CH3CHCH2", "what": "Silylation in the gas: the SiCl3 of SiHCl3 takes the place of CH2CHCH2 on Ni, and that leaves with its H.", "abbreviations": {"Cp": "cyclopentadienyl, C5H5", "CH2CHCH2": "allyl"}, "about": "One reaction of two uncharged molecules in the gas. The first is a precursor for atomic layer or chemical vapour deposition, a fragment of one or the product of its earlier exchanges, and the other a co-reactant, etchant, by-product or radical that it may meet. Such reactions run where doses overlap, and are only analogues of those on a surface. The reaction was listed by rule, so the same pair may react faster in another way, and its molecules may never have been made. Each is taken as a monomer, though some, such as BH3 and many of Al's, dimerise. Formulas show which atoms are joined, and no multiple bonds.", "method": {"program": "PySCF 2.15.1, in Gaussian basis sets with density fitting. Elements beyond Kr have scalar-relativistic core potentials, and lighter ones no relativity.", "search": "The learned potential OrbMol-v2 searched each molecule's shapes, conformers and spins. It sought the path from random guesses with the bonds half made, and by drawing the free molecules together, and followed each saddle down on both sides. Isomers of one complex are taken to interconvert freely.", "structures": "The lowest few forms of each molecule and the lowest path's saddles were relaxed in ωB97X-D3(BJ), in def2-TZVP with def2-SVP on C and H. So were that path's intermediates, and the reactants' complex and the deepest one where the potential binds them by over 34 kJ/mol, in one whole spin. That functional also gave the harmonic vibrations (by finite differences), the dipoles, the Mayer bond orders and the Hirshfeld charges, whose free atoms are spherical, spin-restricted Hartree–Fock ones.", "energies": "Single points on those structures in def2-TZVPD, with no counterpoise correction. ωB97M-V is the main method, and each molecule has the spin that is lowest in it. Open shells are unrestricted, and so is a singlet saddle, pair's complex or molecule with a partly filled d shell, where ωB97X-D3(BJ) finds that lower. Those states were tested for stability only in that functional, from which the others start. The d⁰ molecules of Cr, Ru and Os were tested too, unless a doubt says otherwise, but are taken as open shells only where all four functionals prefer that by 8 kJ/mol or more, since exact exchange favours it. Other singlet molecules are restricted and untested. r²SCAN has no exact exchange, and usually puts barriers too low. Spin–orbit coupling is left out, but for the levels of free O, OH and halogen atoms, which are from separate first-order PBE0 runs in our DFT code.", "thermal_terms": "Ideal gases at 1 bar, of rigid rotors with unscaled harmonic vibrations, each in one conformer. The entropy of modes under about 100 cm⁻¹ is damped by Grimme's formula. All the methods share these terms.", "rates": "Transition-state theory from the free reactants over each saddle, with Eckart's tunnelling. That is in series with their meeting, as hard spheres 5 Å across, and with the products' parting, by detailed balance with such a meeting (or for a single product, with its falling apart at kT/h). They're forward rates, in the limit of high pressure, with any complex in a steady state. An error of 10 kJ/mol changes one eightfold at 300 °C. The shared entropies' error can be tenfold too, and isn't in the spread."}, "known_errors": ["Against measurements on small molecules, ωB97M-V missed three of our five marks. Its reaction enthalpies are off by 7 kJ/mol on average (8%) in 27 cases with no transition metal, which passed, and by 20 (24%) in 14 with one, which missed. Its 16 rates of abstraction are off threefold on average, which passed. Its 12 other rates are off twentyfold, and their changes between like cases by 106%, which missed. The worst are its only two of transition metals: Ti(NMe2)4 with NH3 is ten million times too slow, for no known reason, and Fe(CO)4 with H2, which changes spin, 20,000 times too fast. Its 20 activation energies are off by 7 kJ/mol (42%), which missed. In that order CCSD(T), which lacks that Ti case, is off by 6%, 16%, elevenfold, eightfold and 21%. Four more cases have no calculated rate. Nearly all the rates are of silanes and germanes, and none is of Mo, W, Ru, Rh or Ir, nor of an exchange between centres, a silylation, an addition to an oxo or a transfer of O.", "In 47 random cases with a rate, most of them small, a separate search from other random starts gave one over ten times higher in 1 (2%), by 300,000 times, and over ten times lower in 2.", "DFT refines only the potential's lowest saddle for a stage, unless that fails. "], "molecules": {"Ni(CH2CHCH2)Cp": {"spin": "singlet", "reacting_bonds": ["Ni–C 1.94 Å, order 0.55; summed over that group's 3 donor atoms, 1.96"], "charges_e": ["Ni +0.10"], "dipole_D": 0.98, "symmetry_number": 1}, "SiHCl3": {"spin": "singlet", "reacting_bonds": ["H–Si 1.47 Å, order 0.94"], "dipole_D": 0.83, "symmetry_number": 3}, "Ni(SiCl3)Cp": {"spin": "triplet", "other_spins_over_it_kJ_mol": {"singlet": {"ωB97M-V": 0.3, "PW6B95-D3(BJ)": -1.2, "PBE0-D3(BJ)": 8.9, "r²SCAN-D4": -21.8}}, "reacting_bonds": ["Ni–Si 2.29 Å, order 0.92"], "charges_e": ["Ni +0.21"], "dipole_D": 5.58, "symmetry_number": 1}, "CH3CHCH2": {"spin": "singlet", "reacting_bonds": ["H–C 1.10 Å, order 0.96"], "dipole_D": 0.39, "symmetry_number": 1}}, "reaction_enthalpy_at_298_K_kJ_mol": {"ωB97M-V": 35.7, "PW6B95-D3(BJ)": 33.7, "PBE0-D3(BJ)": 28.1, "r²SCAN-D4": 71.4, "range": "43.3 kJ/mol, 103% of their mean size", "signs": "agree"}, "of_which_zero_point_kJ_mol": 1.4, "reaction_entropy_at_298_K_J_mol_K": 47.3, "ωB97M-V_reaction_free_energy_at_1_bar_kJ_mol": {"100 °C": 18.9, "200 °C": 15.4, "300 °C": 12.1, "400 °C": 9.0}, "paths": [{"whole_spin": "singlet", "tries": 224, "path": "The lowest found. A lower one may exist.", "stages": [{"imaginary_mode_cm-1": "748i", "enthalpy_over_the_free_reactants_at_298_K_kJ_mol": {"ωB97M-V": 53.1, "PW6B95-D3(BJ)": 58.4, "PBE0-D3(BJ)": 44.8, "r²SCAN-D4": 33.7, "range": "24.7 kJ/mol, 52% of their mean size", "signs": "agree"}, "of_which_zero_point_kJ_mol": -0.1, "entropy_at_298_K_J_mol_K": -166.6, "parting": ["Ni–C 1.98 Å, order 0.75; summed over that group's 3 donor atoms, 0.85", "H–Si 2.27 Å, order 0.12"], "forming": ["Ni–Si 2.16 Å, order 0.84", "H–C 1.69 Å, order 0.22"], "other_bonds_between_the_two": ["Ni–H 1.42 Å, order 0.63", "C–Si 2.93 Å, order 0.15"], "charge_on_the_first_reactants_atoms_e": 0.1, "structure_Å": "Ni 0.00 0.00 0.00; C -0.84 -0.54 1.71; H -0.83 -1.60 2.01; H -0.30 0.04 2.47; C -2.24 -0.07 1.50; H -2.88 -0.71 0.88; C -2.76 1.04 2.03; H -3.81 1.32 1.85; H -2.17 1.70 2.67; C 0.43 1.08 -1.69; H 0.21 0.77 -2.71; C 1.68 0.88 -1.01; H 2.52 0.31 -1.39; C 1.57 1.48 0.26; H 2.33 1.47 1.05; C 0.27 2.09 0.36; H -0.12 2.61 1.24; C -0.42 1.88 -0.85; H -1.43 2.21 -1.09; Cl 0.52 -2.30 -2.61; Si -0.84 -1.53 -1.27; H 0.31 -1.21 0.66; Cl -1.59 -3.18 -0.30; Cl -2.42 -0.84 -2.39"}], "lowest_complexes_found": [{"what": "the products' complex", "enthalpy_over_the_free_reactants_at_298_K_kJ_mol": {"ωB97M-V": -100.2, "PW6B95-D3(BJ)": -94.9, "PBE0-D3(BJ)": -105.9, "r²SCAN-D4": -107.8, "range": "12.9 kJ/mol, 13% of their mean size", "signs": "agree"}, "entropy_at_298_K_J_mol_K": -173.0, "parting": ["Ni–C 2.00 Å, order 0.65; summed over that group's 3 donor atoms, 1.29", "H–Si 4.11 Å, order 0.00"], "forming": ["Ni–Si 2.17 Å, order 0.91", "H–C 1.10 Å, order 0.96"], "charge_on_the_first_reactants_atoms_e": 0.12}]}, {"whole_spin": "triplet", "tries": 176, "path": "The lowest found. A lower one may exist.", "stages": [{"imaginary_mode_cm-1": "984i", "enthalpy_over_the_free_reactants_at_298_K_kJ_mol": {"ωB97M-V": 90.0, "PW6B95-D3(BJ)": 79.9, "PBE0-D3(BJ)": 66.1, "r²SCAN-D4": 78.1, "range": "23.9 kJ/mol, 30% of their mean size", "signs": "agree"}, "of_which_zero_point_kJ_mol": -6.0, "entropy_at_298_K_J_mol_K": -158.5, "parting": ["Ni–C 2.12 Å, order 0.42; summed over that group's 3 donor atoms, 1.30", "H–Si 1.84 Å, order 0.35"], "forming": ["Ni–Si 2.29 Å, order 0.63", "H–C 1.72 Å, order 0.25"], "other_bonds_between_the_two": ["Ni–H 1.60 Å, order 0.38"], "charge_on_the_first_reactants_atoms_e": 0.14, "spin_on_them": 1.95, "structure_Å": "Ni 0.00 0.00 0.00; C -2.16 -0.52 -0.05; H -2.31 -1.47 0.46; H -2.57 -0.44 -1.06; C -1.90 0.64 0.69; H -2.01 1.61 0.20; C -1.25 0.60 1.95; H -1.47 -0.22 2.64; H -0.93 1.54 2.42; C 1.80 -0.22 -1.23; H 2.38 -1.14 -1.27; C 0.71 0.11 -2.09; H 0.30 -0.52 -2.87; C 0.25 1.40 -1.72; H -0.59 1.94 -2.17; C 1.04 1.87 -0.63; H 0.92 2.82 -0.11; C 2.00 0.86 -0.33; H 2.75 0.90 0.46; Cl 0.13 -3.36 -0.82; Si 0.32 -2.12 0.82; H 0.05 -0.45 1.54; Cl -0.90 -2.98 2.24; Cl 2.24 -2.44 1.49"}]}], "rates": {"whole_spin": "singlet", "°C": [100, 200, 300, 400], "log10_rate_constant_cm3_per_molecule_and_s": {"ωB97M-V": [-22.5, -20.9, -19.8, -19.1], "PW6B95-D3(BJ)": [-23.3, -21.5, -20.3, -19.5], "PBE0-D3(BJ)": [-21.3, -20.0, -19.1, -18.4], "r²SCAN-D4": [-20.0, -18.9, -18.1, -17.6], "range": [3.3, 2.6, 2.2, 1.9]}, "ωB97M-V_log10_chance_per_collision": [-12.9, -11.4, -10.3, -9.6], "ωB97M-V_limited_at_300_°C_by": "a saddle", "ωB97M-V_tunnelling_factor_at_the_highest_saddle": [1.5, 1.3, 1.2, 1.1]}, "doubts": ["Some of these results are doubtful; see the notes after them."], "notes_on_the_results": {"doubts": ["Ni(SiCl3)Cp is lower as a singlet in r²SCAN-D4 (22 kJ/mol), but every method's values are for the triplet.", "On the potential the singlet saddle's descent towards the reactants stops in a strained form, about 31 kJ/mol over them. The way between the two wasn't sought, so the barrier may be higher.", "The rate is the singlet path's, which the products in their lowest spins can reach only by a change of spin. That crossing wasn't calculated, and can make it far slower, unless they can first form in that spin at little cost."]}, "run_times": ["search over shapes, conformers and spins, with the learned potential OrbMol-v2, 4 runs (5 to 19 atoms): 15 to 191 s each on 4 vCPUs (AMD EPYC).", "ωB97X-D3(BJ) relaxations and vibrations, and single points in four functionals, in PySCF, 3 runs (5 to 19 atoms): 83 to 8,596 s each on 8 vCPUs (AMD EPYC, Intel Xeon).", "ωB97X-D3(BJ) relaxations and vibrations, and single points in four functionals, in PySCF (9 atoms): 117 s on 4 vCPUs (AMD EPYC).", "search for a reaction's path, with the learned potential OrbMol-v2, 4 runs (24 atoms): 634 to 1,707 s each on 16 vCPUs (AMD EPYC, Intel Xeon).", "ωB97X-D3(BJ) saddle search and vibrations, and single points in four functionals, in PySCF, 2 runs (24 atoms): 2,773 to 6,473 s each on 16 vCPUs (AMD EPYC).", "ωB97X-D3(BJ) relaxation of a complex, its vibrations, and single points in four functionals, in PySCF (24 atoms): 3,252 s on 16 vCPUs (AMD EPYC)."]}